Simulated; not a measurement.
{"property": "nucleation of a metal on a surface: a small cluster, flat against heaped", "metal": "Mg", "atoms": 6, "substrate": "monolayer WSe₂", "series": ["Mg clusters on monolayer WSe₂, by the number of atoms", "Clusters of 6 atoms on monolayer WSe₂, by the metal", "Clusters of 6 Mg atoms, by the substrate"], "slab": "It's one free-standing layer. Its cell has 48 atoms.", "method": "Plane-wave PAW DFT, with a dipole correction, a 2×2 k-mesh and 0.03 eV of Gaussian smearing, from which the energies are extrapolated to none. r²SCAN+rVV10 (cutoff 450 eV) chose the structures. PBEsol (420 eV) and rev-vdW-DF2 (420 eV) relaxed those again wherever they give a value, with no wider search. Each of these has its own lattice constant. HSE06+D3(BJ) (420 eV) gives single points on r²SCAN+rVV10's structures. In the DFT code each final energy had a search for lower electronic states with collinear spins, which doesn't try every magnetic order. There is no spin–orbit, zero-point or thermal term, and no vibrations were calculated. The free atom is in each method's lowest state, which needn't be the real atom's.", "search": "The learned potentials PET-MAD-S v1.6.0 and PET-OMat-S v1.0.0 (with D3) and a third one relaxed 510 random, grown and altered starts, and any that split or came within 4.3 Å of its periodic image was dropped. r²SCAN+rVV10 at 450 eV on a 1×1 k-mesh shifted off Γ began to relax 23 of their low structures, and went on with 9, of which 5 had the full settings. A potential also chose some of the relaxations' steps, but every structure here ends on DFT's own forces (at most 0.06 eV/Å, or 0.08 in the other relaxed methods).", "definitions": "A cluster is heaped if an atom sits on top of others, or stands over 1.2 Å above one and clearly further from the slab, so an upright one counts. Any other is called flat, and can be tilted, puckered or even three-dimensional. Either may be a saddle. One under which a bond of the slab has parted counts apart, as reacted. Reactions, alloying and defects weren't searched for. But for their difference, the energies are of the lower of flat and heaped, and a positive binding is a gain.", "known_errors": "This method missed our own marks against measurements. In r²SCAN+rVV10, dimers' binding on metals had a median error of 47% (0.09 eV; always guessing the measured median gives 34%), too strong in 6 of 14, with the right sign in 10 of 11 changes over 0.1 eV. Lone atoms' binding, nearly all on metals, had a median error of 26% (0.53 eV; always guessing the measured median gives 15%), too strong in 21 of 26, with the right sign in 48 of 62 changes over 0.1 eV. Whether the flat cluster of six is the lower gave the observed wetting in 50 of 59 pairs, and wrongly said 'wets' in 9 and 'does not wet' in 0, while guessing that metals alone are wetted gets 50. No nitride, silica or passivated face was among these. A search of twice the effort from another seed, on 25 random pairs of this sort, ended over 0.1 eV lower for 8 of 129 structures and as much higher for 1 (by at most 1.2 eV, or 11% of that one's binding against free atoms). It found 6 forms that the first hadn't, and missed 3. With a denser mesh (and a metal one layer thicker) or a wider sheet, the binding per atom of 12 clusters of four against free atoms moved by at most 0.09 eV (2%). Heaped less flat moved by at most 0.11 eV (10% of its mean size), but for one case whose new search missed the lowest heap, by 2.0 eV.", "doubts": ["Some of these results are doubtful; see the notes after them."], "energies_eV": {"heaped less flat, for the whole cluster (positive if flat is lower)": {"r²SCAN+rVV10": 0.07, "PBEsol": 0.21, "rev-vdW-DF2": 0.33, "HSE06+D3(BJ)": 0.42}, "binding per atom, against lone adatoms": {"r²SCAN+rVV10": 0.5, "PBEsol": 0.49, "rev-vdW-DF2": 0.33}, "binding of the last atom, against a lone adatom": {"r²SCAN+rVV10": 0.69, "PBEsol": 0.67, "rev-vdW-DF2": 0.49}, "energy per atom over the bulk metal": {"r²SCAN+rVV10": 1.05, "PBEsol": 0.93, "rev-vdW-DF2": 0.78}, "binding per atom, against free atoms": {"r²SCAN+rVV10": 0.76, "PBEsol": 0.79, "rev-vdW-DF2": 0.59, "HSE06+D3(BJ)": 0.89}, "binding against two clusters, of 4 and 2 atoms": {"r²SCAN+rVV10": 1.07, "PBEsol": 1.04, "rev-vdW-DF2": 0.77, "HSE06+D3(BJ)": 1.12}, "binding against two clusters, of 3 and 3 atoms": {"r²SCAN+rVV10": 0.85, "PBEsol": 0.79, "rev-vdW-DF2": 0.61}}, "agreement_on_the_sign": {"heaped less flat, for the whole cluster (positive if flat is lower)": "all 4 methods agree", "binding per atom, against lone adatoms": "all 4 methods agree"}, "reacted_over_the_lowest_intact_in_r²SCAN+rVV10_eV": -0.99, "structures_in_r²SCAN+rVV10": {"surface_cell_ang": [[13.2, 0.0], [6.6, 11.43]], "flat": {"shape": "planar", "raised_atoms": 0, "distances_between_neighbours_ang": [3.12, 3.12, 3.12, 3.12, 3.13, 3.13, 3.17, 3.19, 3.19], "each_atom's_nearest_in_the_slab_ang": ["Se 3.10, Se 3.12, Se 3.14", "Se 2.97, Se 3.11, Se 3.12", "Se 3.10, Se 3.10, Se 3.11", "Se 3.10, Se 3.12, Se 3.14", "Se 2.96, Se 3.11, Se 3.11", "Se 2.97, Se 3.10, Se 3.12"], "heights_over_the_clean_slab's_highest_atom_but_H_ang": [2.49, 2.41, 2.47, 2.49, 2.39, 2.4], "largest_move_of_a_slab_atom_but_H_ang": 0.07, "atoms'_Hirshfeld_moments_muB": [0.0, 0.0, 0.0, 0.0, 0.0, 0.0], "moment_of_the_cell_muB": 0.0, "highest_filled_and_lowest_empty_level_on_the_mesh_from_the_vacuum_eV": [-3.95, -3.26], "binding_within_the_cluster_lifted_off_and_frozen_eV": 2.05, "binding_of_that_frozen_cluster_to_the_slab_eV": 2.54, "distance_to_its_periodic_image_ang": 6.9, "atoms_from_its_middle_ang": ["Mg -1.59 0.91 0.05", "Mg 0.00 3.60 -0.03", "Mg 1.60 0.93 0.03", "Mg 0.00 -1.83 0.05", "Mg -3.13 -1.81 -0.05", "Mg 3.12 -1.80 -0.04"], "nearest_slab_atoms_ang": ["Se -1.64 -0.95 -2.45", "Se 1.62 -0.95 -2.45", "Se -0.02 1.87 -2.45", "Se 3.27 1.89 -2.40", "Se 4.93 -0.97 -2.42", "Se -3.31 -3.81 -2.42", "Se -4.96 -0.96 -2.42", "Se 1.63 4.75 -2.42", "Se -1.66 4.75 -2.42", "Se 3.29 -3.81 -2.42", "Se -3.30 1.89 -2.40", "Se -0.01 -3.80 -2.40"]}, "heaped": {"shape": "three-dimensional", "raised_atoms": 2, "distances_between_neighbours_ang": [2.91, 2.93, 2.96, 3.05, 3.14, 3.14, 3.16, 3.19, 3.26, 3.29, 3.32, 3.35], "each_atom's_nearest_in_the_slab_ang": ["Se 4.74", "Se 5.00", "Se 2.88, Se 2.89, Se 2.92", "Se 2.97, Se 3.09, Se 3.09", "Se 2.96, Se 3.11, Se 3.17", "Se 2.88, Se 2.89, Se 2.92"], "heights_over_the_clean_slab's_highest_atom_but_H_ang": [4.78, 4.77, 2.22, 2.41, 2.44, 2.22], "largest_move_of_a_slab_atom_but_H_ang": 0.07, "atoms'_Hirshfeld_moments_muB": [0.0, 0.0, 0.0, 0.0, 0.0, 0.0], "moment_of_the_cell_muB": 0.0, "highest_filled_and_lowest_empty_level_on_the_mesh_from_the_vacuum_eV": [-3.54, -3.3], "binding_within_the_cluster_lifted_off_and_frozen_eV": 2.64, "binding_of_that_frozen_cluster_to_the_slab_eV": 1.87, "distance_to_its_periodic_image_ang": 8.6, "atoms_from_its_middle_ang": ["Mg 0.01 1.44 1.64", "Mg 0.06 -1.48 1.63", "Mg -0.02 -2.93 -0.92", "Mg 1.52 0.03 -0.73", "Mg -1.53 0.02 -0.70", "Mg -0.05 2.92 -0.92"], "nearest_slab_atoms_ang": ["Se -0.04 -4.79 -3.13", "Se -1.68 3.80 -3.13", "Se 1.62 -1.95 -3.10", "Se 1.60 3.80 -3.13", "Se -0.05 0.95 -3.08", "Se -1.70 -1.95 -3.10", "Se 3.25 0.91 -3.15", "Se -3.34 0.91 -3.14"]}, "reacted": {"shape": "three-dimensional", "distances_between_neighbours_ang": [2.82, 2.91, 2.91, 2.91, 3.0, 3.48, 3.66, 3.71], "each_atom's_nearest_in_the_slab_ang": ["Se 2.48", "Se 2.61", "Se 2.63, Se 2.65, Se 2.66", "Se 2.57, Se 2.67, Se 2.77", "W 2.78, W 2.80, W 2.88, Se 3.16", "Se 2.72, Se 2.76"], "heights_over_the_clean_slab's_highest_atom_but_H_ang": [3.83, 3.24, 1.68, 2.0, 0.27, 2.09], "slab_bonds_parted": {"Se–W": 3}, "largest_move_of_a_slab_atom_but_H_ang": 4.88, "atoms'_Hirshfeld_moments_muB": [0.0, 0.0, 0.0, 0.0, 0.0, 0.0], "moment_of_the_cell_muB": 0.0, "highest_filled_and_lowest_empty_level_on_the_mesh_from_the_vacuum_eV": [-3.31, -2.94], "distance_to_its_periodic_image_ang": 7.7, "atoms_from_its_middle_ang": ["Mg 1.84 -1.36 1.65", "Mg -1.21 0.58 1.06", "Mg 3.54 -0.70 -0.51", "Mg -1.31 -2.05 -0.18", "Mg -1.49 0.28 -1.92", "Mg -1.37 3.24 -0.09"], "nearest_slab_atoms_ang": ["Se -0.55 -1.65 2.24", "Se 5.24 0.28 -2.26", "Se 3.55 -2.66 -2.29", "Se 1.79 0.29 -2.26", "Se 0.23 -2.54 -2.30", "Se 0.24 3.11 -2.28", "Se -3.02 3.08 -2.29", "Se -3.03 -2.55 -2.30", "W -1.38 2.16 -3.97", "W -3.08 -0.68 -4.01", "W 0.26 -0.66 -4.00", "Se -4.63 0.25 -2.27"]}}, "states_in_HSE06+D3(BJ)": {"flat": {"moment_of_the_cell_muB": 0.0, "highest_filled_and_lowest_empty_level_on_the_mesh_from_the_vacuum_eV": [-4.0, -3.06]}, "heaped": {"moment_of_the_cell_muB": 0.0, "highest_filled_and_lowest_empty_level_on_the_mesh_from_the_vacuum_eV": [-3.56, -3.11]}, "clean slab": {"band_edges_from_the_vacuum_on_a_3x3_mesh_through_Gamma_eV": [-5.48, -3.44]}}, "lone_adatom": {"binding_against_the_free_atom_eV": {"r²SCAN+rVV10": 0.26, "PBEsol": 0.3, "rev-vdW-DF2": 0.26}, "in_r²SCAN+rVV10": {"each_atom's_nearest_in_the_slab_ang": ["Se 3.09, Se 3.09, Se 3.09"], "heights_over_the_clean_slab's_highest_atom_but_H_ang": [2.44], "largest_move_of_a_slab_atom_but_H_ang": 0.02, "bader_charge_e": 0.48, "atoms'_Hirshfeld_moments_muB": [0.0], "moment_of_the_cell_muB": 0.0, "highest_filled_and_lowest_empty_level_on_the_mesh_from_the_vacuum_eV": [-4.45, -3.4]}}, "free_atom's_unpaired_electrons": {"r²SCAN+rVV10": 0.0, "PBEsol": 0.0, "rev-vdW-DF2": 0.0, "HSE06+D3(BJ)": 0.0}, "bulk_metal_cohesive_energy_eV": {"r²SCAN+rVV10": 1.82, "PBEsol": 1.72, "rev-vdW-DF2": 1.37}, "clean_slab_in_r²SCAN+rVV10": {"band_edges_from_the_vacuum_on_a_3x3_mesh_through_Gamma_eV": [-5.35, -3.64]}, "other_runs": "Those of the lone adatom, the clean slab and the other references are in this pair's record of two atoms, and each smaller cluster's in its own.", "notes_on_the_results": {"doubts": ["With 6 Mg a reacted structure lies lower in r²SCAN+rVV10, so the intact ones that the energies use are only metastable.", "The program questioned the state or energy of the lone adatom in HSE06+D3(BJ) (dispersion_reference_change)."]}, "run_times": ["relaxations with a learned potential, and not DFT, 5 runs (54 atoms): 1 to 23 s each on one shared H100.", "search for a cluster's structures on the learned potential PET-MAD-S v1.6.0 (54 atoms): 495 s on 8 vCPUs (AMD EPYC).", "search for a cluster's structures on the learned potential PET-OMat-S v1.0.0 (54 atoms): 242 s on 8 vCPUs (AMD EPYC).", "r²SCAN+rVV10 points of a first look at a cluster, in the DFT code, 10 runs (54 atoms): 119 to 334 s each on 8 vCPUs (AMD EPYC, AMD EPYC 9755, Intel Xeon).", "r²SCAN+rVV10 points of a first look at a cluster (first steps chosen on PET-OMat-S v1.0.0, corrected to them), in the DFT code, 6 runs (54 atoms): 119 to 323 s each on 8 vCPUs (AMD EPYC, AMD EPYC 9755, Intel Xeon).", "r²SCAN+rVV10 points of a first look at a cluster (first steps chosen on PET-MAD-S v1.6.0, corrected to them), in the DFT code, 7 runs (54 atoms): 224 to 512 s each on 8 vCPUs (AMD EPYC 9755, Intel Xeon).", "r²SCAN+rVV10 points that relax a cluster (first steps chosen on PET-OMat-S v1.0.0, corrected to them), in the DFT code, 3 runs (54 atoms): 59 to 145 s each on 8 vCPUs (AMD EPYC, Intel Xeon).", "r²SCAN+rVV10 points that relax a cluster, in the DFT code, 4 runs (54 atoms): 67 to 130 s each on 8 vCPUs (AMD EPYC, Intel Xeon).", "r²SCAN+rVV10 points that relax a cluster (first steps chosen on PET-MAD-S v1.6.0, corrected to them), in the DFT code, 2 runs (54 atoms): 75 to 113 s each on 8 vCPUs (AMD EPYC, Intel Xeon).", "r²SCAN+rVV10 points that relax a cluster, with the search for lower states, in the DFT code, 3 runs (54 atoms): 333 to 1,222 s each on 16 vCPUs (AMD EPYC, Intel Xeon).", "r²SCAN+rVV10 points that relax a cluster, with the search for lower states (first steps chosen on PET-MAD-S v1.6.0, corrected to them), in the DFT code, 2 runs (54 atoms): 1,002 to 1,188 s each on 16 vCPUs (Intel Xeon).", "PBEsol points that relax a cluster, with the search for lower states, in the DFT code (54 atoms): 248 s on 16 vCPUs (Intel Xeon).", "rev-vdW-DF2 points that relax a cluster, with the search for lower states, in the DFT code (54 atoms): 644 s on 16 vCPUs (Intel Xeon).", "HSE06+D3(BJ) single point of a cluster on its slab, with the search for lower states, in the DFT code, 2 runs (54 atoms): 844 to 1,794 s each on 32 vCPUs (AMD EPYC, Intel Xeon).", "r²SCAN+rVV10 single points of a cluster lifted off its slab, with the search for lower states, in the DFT code, 2 runs (6 atoms): 150 to 160 s each on 8 vCPUs (AMD EPYC).", "PBEsol points that relax a cluster, with the search for lower states (first steps chosen on PET-MAD-S v1.6.0, corrected to them), in the DFT code (54 atoms): 304 s on 16 vCPUs (Intel Xeon).", "rev-vdW-DF2 points that relax a cluster, with the search for lower states (first steps chosen on PET-MAD-S v1.6.0, corrected to them), in the DFT code (54 atoms): 421 s on 16 vCPUs (Intel Xeon)."]}